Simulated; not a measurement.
{"material": "amorphous Si₉₄Sc₆ oxide", "family": "silicate, aluminate and oxynitride glasses", "design": {"Al": 0, "Mg": 0, "Sr": 0, "La": 0, "Y": 0, "Sc": 6, "Ta": 0, "Ti": 0, "nitrogen": 0}, "nominal_atomic_percent": {"Si": 31.65, "Sc": 2.02, "O": 66.33}, "method": "One small cell of this glass, which a learned potential quenched from the melt. r²SCAN in the DFT code relaxed the atoms without spin, in a cell whose volume the potential had set, and HSE06 was run on the result. A gap lies between a cell's highest filled and lowest empty levels at Γ, so tail and defect states count. The formation energy is from the elements' crystals and O₂ and N₂ molecules, with no correction. The quench is many orders of magnitude faster than any real melt's, and the glass has no hydrogen or pores, so a deposited film may be denser or lighter. This composition may crystallise or unmix when it is really melted.", "check_against_measurements": "None of these values has been checked against measurements.", "atoms_in_the_cell": {"O": 53, "Sc": 2, "Si": 25}, "shows_crystalline_order": false, "formation_energy_ev_per_atom": -2.957, "r2scan_gap_ev": 5.519, "hse06_gap_ev": 6.622, "relaxation": {"converged": true, "steps": 7, "energy_change_ev": -0.083, "largest_force_left_ev_per_angstrom": 0.018}, "structure_from_the_learned_potential": {"cubic_cell_side_angstrom": 10.667, "positions_angstrom": {"O": [[1.306, 1.187, 7.201], [1.883, 6.957, 2.667], [9.809, 5.496, 5.741], [10.027, 0.242, 5.764], [9.437, 7.046, 3.615], [6.027, 5.422, 6.621], [5.358, 0.461, 6.042], [5.877, 3.627, 1.734], [5.051, 3.03, 6.281], [10.538, 2.879, 5.742], [8.116, 2.832, 2.8], [4.945, 1.187, 2.254], [7.844, 5.339, 2.285], [1.053, 8.726, 0.416], [6.264, 4.259, 4.238], [2.023, 0.188, 9.667], [6.069, 1.62, 0.004], [1.543, 4.11, 0.979], [7.549, 1.148, 4.593], [5.245, 7.848, 5.574], [9.39, 8.261, 10.004], [3.77, 2.848, 0.404], [2.992, 5.023, 9.658], [7.486, 0.338, 2.18], [1.518, 4.783, 4.862], [5.594, 9.362, 1.418], [5.179, 10.101, 9.312], [9.534, 9.852, 8.008], [3.922, 5.23, 5.236], [1.818, 2.734, 9.32], [2.123, 7.322, 5.22], [7.698, 9.715, 6.054], [10.195, 0.066, 10.429], [3.537, 8.845, 3.723], [7.652, 7.008, 5.516], [3.265, 7.525, 8.803], [3.718, 1.466, 7.949], [9.848, 0.715, 3.08], [2.114, 5.701, 7.281], [5.616, 7.089, 0.214], [0.85, 6.59, 9.534], [6.351, 1.526, 8.143], [10.087, 6.558, 1.169], [1.371, 0.351, 1.685], [0.964, 9.307, 3.642], [9.869, 8.219, 5.96], [5.929, 9.837, 3.936], [1.367, 1.112, 4.412], [7.774, 7.85, 1.683], [5.593, 7.332, 2.986], [10.226, 4.288, 3.407], [6.437, 7.672, 7.904], [7.716, 10.466, 9.756]], "Sc": [[0.92, 5.265, 2.367], [5.071, 8.134, 9.254]], "Si": [[8.746, 6.673, 2.191], [9.301, 9.659, 6.447], [9.161, 9.823, 9.561], [7.021, 4.036, 2.806], [2.47, 5.807, 5.707], [5.953, 10.6, 2.342], [2.062, 8.102, 3.765], [5.084, 1.658, 7.136], [9.216, 6.924, 5.232], [6.678, 10.664, 5.279], [5.316, 4.446, 5.559], [10.614, 4.297, 4.956], [2.212, 1.37, 8.539], [0.519, 1.378, 5.801], [1.05, 10.361, 0.219], [6.36, 7.006, 6.474], [6.149, 7.811, 1.506], [8.36, 1.295, 3.161], [0.737, 0.197, 3.193], [6.302, 0.547, 9.471], [2.317, 6.25, 8.824], [2.516, 3.689, 10.451], [5.132, 2.36, 1.072], [5.006, 8.345, 4.082], [0.055, 7.533, 10.59]]}}, "structure_relaxed_by_dft": {"cubic_cell_side_angstrom": 10.667, "positions_angstrom": {"O": [[1.268, 1.235, 7.196], [1.889, 6.942, 2.676], [9.795, 5.497, 5.709], [10.024, 0.23, 5.746], [9.451, 7.064, 3.604], [6.015, 5.446, 6.63], [5.355, 0.481, 6.038], [5.903, 3.642, 1.72], [5.063, 3.045, 6.311], [10.479, 2.864, 5.674], [8.119, 2.847, 2.847], [4.971, 1.216, 2.291], [7.824, 5.363, 2.322], [1.034, 8.73, 0.392], [6.244, 4.259, 4.242], [1.977, 0.195, 9.652], [6.104, 1.563, 0.047], [1.582, 4.06, 0.982], [7.559, 1.137, 4.6], [5.235, 7.847, 5.567], [9.383, 8.244, 9.975], [3.811, 2.829, 0.381], [3.031, 5.031, 9.68], [7.516, 0.348, 2.181], [1.514, 4.755, 4.913], [5.616, 9.389, 1.426], [5.137, 10.093, 9.339], [9.544, 9.863, 8.007], [3.912, 5.232, 5.244], [1.85, 2.749, 9.308], [2.109, 7.306, 5.233], [7.682, 9.724, 6.093], [10.156, 0.056, 10.441], [3.528, 8.833, 3.72], [7.634, 7.007, 5.467], [3.277, 7.525, 8.81], [3.697, 1.44, 7.929], [9.861, 0.723, 3.093], [2.131, 5.695, 7.31], [5.641, 7.117, 0.2], [0.871, 6.564, 9.573], [6.328, 1.512, 8.169], [10.086, 6.557, 1.164], [1.352, 0.345, 1.679], [0.967, 9.293, 3.642], [9.85, 8.219, 5.952], [5.936, 9.844, 3.937], [1.37, 1.103, 4.416], [7.788, 7.861, 1.672], [5.598, 7.346, 2.966], [10.28, 4.309, 3.372], [6.458, 7.706, 7.883], [7.676, 10.397, 9.741]], "Sc": [[0.932, 5.273, 2.297], [5.081, 8.128, 9.239]], "Si": [[8.75, 6.681, 2.195], [9.289, 9.656, 6.452], [9.144, 9.809, 9.56], [7.02, 4.044, 2.822], [2.457, 5.792, 5.734], [5.976, 10.626, 2.343], [2.061, 8.077, 3.779], [5.08, 1.663, 7.145], [9.204, 6.924, 5.213], [6.673, 10.665, 5.288], [5.309, 4.462, 5.572], [10.613, 4.305, 4.931], [2.194, 1.379, 8.53], [0.494, 1.387, 5.788], [1.016, 10.362, 0.21], [6.365, 7.022, 6.472], [6.159, 7.828, 1.491], [8.369, 1.302, 3.179], [0.745, 0.186, 3.198], [6.276, 0.516, 9.48], [2.342, 6.248, 8.845], [2.556, 3.684, 10.444], [5.164, 2.358, 1.079], [5.002, 8.341, 4.076], [0.043, 7.527, 10.569]]}}, "run_times": ["a learned potential's quench at 7 K/ps in LAMMPS, 4 melts to a run, 4 runs (401 atoms): 4,031 to 5,306 s each on 4 vCPUs (AMD EPYC).", "a learned potential's quench of 6 small cells in LAMMPS (80 atoms): 195 s on 4 vCPUs (Intel Xeon).", "r²SCAN relaxation, 6 runs (80 atoms): 28 to 88 s each on 16 vCPUs (AMD EPYC, Intel Xeon).", "r²SCAN single point, 6 runs (80 atoms): 7 to 12 s each on 16 vCPUs (AMD EPYC).", "HSE06 single point, 6 runs (80 atoms): 12 to 21 s each on 16 vCPUs (AMD EPYC)."]}